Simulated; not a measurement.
{"property": "nucleation of a metal on a surface: a small cluster, flat against heaped", "metal": "Au", "atoms": 2, "substrate": "bare Ge(100), with buckled dimers (p(2×2))", "series": ["Au clusters on bare Ge(100), with buckled dimers (p(2×2)), by the number of atoms", "Clusters of 2 atoms on bare Ge(100), with buckled dimers (p(2×2)), by the metal", "Clusters of 2 Au atoms, by the substrate"], "slab": "The slab was cut from the bulk crystal, with 7 atomic layers and an H-capped back. The lowest 2 layers and their H are held. Its cell has 72 atoms. The p(2×2) buckling stands in for the real face's closely related c(4×2).", "method": "Plane-wave PAW DFT, with a dipole correction, a 2×2 k-mesh shifted off Γ and 0.03 eV of Gaussian smearing, from which the energies are extrapolated to none. r²SCAN+rVV10 (cutoff 510 eV) chose the structures. PBEsol (510 eV) and rev-vdW-DF2 (510 eV) relaxed those again wherever they give a value, with no wider search. All are on r²SCAN+rVV10's lattice. HSE06+D3(BJ) (510 eV) gives single points on r²SCAN+rVV10's structures. In the DFT code each final energy had a search for lower electronic states with collinear spins, which doesn't try every magnetic order. There is no spin–orbit, zero-point or thermal term, and no vibrations were calculated. The free atom is in each method's lowest state, which needn't be the real atom's.", "search": "The learned potentials PET-MAD-S v1.6.0 and PET-OMat-S v1.0.0 (with D3) and a third one relaxed 350 random, grown and altered starts, and any that split or came within 4.3 Å of its periodic image was dropped. r²SCAN+rVV10 at 450 eV on a 1×1 k-mesh shifted off Γ began to relax 13 of their low structures, and went on with 6, of which 3 had the full settings. A potential also chose some of the relaxations' steps, but every structure here ends on DFT's own forces (at most 0.06 eV/Å, or 0.08 in the other relaxed methods). In PBEsol and rev-vdW-DF2 the lone adatom is a lower one, at another site or spin than the one that is printed, from a separate search for its diffusion in the same cell. The clusters had no such search, so that is left out of the agreement on the binding's sign.", "definitions": "A cluster is heaped if an atom sits on top of others, or stands over 1.2 Å above one and clearly further from the slab, so an upright one counts. Any other is called flat, and can be tilted, puckered or even three-dimensional. Either may be a saddle. One under which a bond of the slab has parted counts apart, as reacted. Reactions, alloying and defects weren't searched for. But for their difference, the energies are of the lower of flat and heaped, and a positive binding is a gain.", "known_errors": "This method missed our own marks against measurements. In r²SCAN+rVV10, dimers' binding on metals had a median error of 47% (0.09 eV; always guessing the measured median gives 34%), too strong in 6 of 14, with the right sign in 10 of 11 changes over 0.1 eV. Lone atoms' binding, nearly all on metals, had a median error of 26% (0.53 eV; always guessing the measured median gives 15%), too strong in 21 of 26, with the right sign in 48 of 62 changes over 0.1 eV. Whether the flat cluster of six is the lower gave the observed wetting in 50 of 59 pairs, and wrongly said 'wets' in 9 and 'does not wet' in 0, while guessing that metals alone are wetted gets 50. No nitride, silica or passivated face was among these. A search of twice the effort from another seed, on 25 random pairs of this sort, ended over 0.1 eV lower for 8 of 129 structures and as much higher for 1 (by at most 1.2 eV, or 11% of that one's binding against free atoms). It found 6 forms that the first hadn't, and missed 3. With a denser mesh (and a metal one layer thicker) or a wider sheet, the binding per atom of 12 clusters of four against free atoms moved by at most 0.09 eV (2%). Heaped less flat moved by at most 0.11 eV (10% of its mean size), but for one case whose new search missed the lowest heap, by 2.0 eV.", "doubts": ["Some of these results are doubtful; see the notes after them."], "energies_eV": {"heaped less flat, for the whole cluster (positive if flat is lower)": {"r²SCAN+rVV10": 1.91, "PBEsol": 1.54, "rev-vdW-DF2": 1.59, "HSE06+D3(BJ)": 1.64}, "binding per atom, against lone adatoms": {"r²SCAN+rVV10": 0.09, "PBEsol": -0.08, "rev-vdW-DF2": -0.03, "HSE06+D3(BJ)": 0.09}, "binding of the last atom, against a lone adatom": {"r²SCAN+rVV10": 0.18, "PBEsol": -0.16, "rev-vdW-DF2": -0.07, "HSE06+D3(BJ)": 0.17}, "energy per atom over the bulk metal": {"r²SCAN+rVV10": 0.59, "PBEsol": 0.66, "rev-vdW-DF2": 0.47}, "binding per atom, against free atoms": {"r²SCAN+rVV10": 3.23, "PBEsol": 3.07, "rev-vdW-DF2": 2.9, "HSE06+D3(BJ)": 2.88}}, "agreement_on_the_sign": {"heaped less flat, for the whole cluster (positive if flat is lower)": "all 4 methods agree", "binding per atom, against lone adatoms": "all 2 methods agree"}, "structures_in_r²SCAN+rVV10": {"surface_cell_ang": [[11.31, 0.0], [0.0, 11.31]], "flat": {"shape": "a line", "raised_atoms": 0, "distances_between_neighbours_ang": [3.26], "each_atom's_nearest_in_the_slab_ang": ["Ge 2.47, Ge 2.52", "Ge 2.47, Ge 2.52"], "heights_over_the_clean_slab's_highest_atom_but_H_ang": [0.66, 0.66], "largest_move_of_a_slab_atom_but_H_ang": 0.93, "bader_charge_e": -0.59, "atoms'_Hirshfeld_moments_muB": [0.0, 0.0], "moment_of_the_cell_muB": 0.0, "highest_filled_and_lowest_empty_level_on_the_mesh_from_the_vacuum_eV": [-5.06, -4.5], "binding_within_the_cluster_lifted_off_and_frozen_eV": 1.11, "binding_of_that_frozen_cluster_to_the_slab_eV": 5.35, "distance_to_its_periodic_image_ang": 9.2, "atoms_from_its_middle_ang": ["Au -1.20 -1.11 0.00", "Au 1.20 1.11 0.00"], "nearest_slab_atoms_ang": ["Ge -3.00 0.27 -0.98", "Ge 3.00 -0.27 -0.98", "Ge -0.26 2.97 -0.87", "Ge 0.26 -2.97 -0.87"]}, "heaped": {"shape": "a line", "raised_atoms": 1, "distances_between_neighbours_ang": [2.51], "each_atom's_nearest_in_the_slab_ang": ["Ge 4.85", "Ge 2.35"], "heights_over_the_clean_slab's_highest_atom_but_H_ang": [4.37, 2.02], "largest_move_of_a_slab_atom_but_H_ang": 0.24, "bader_charge_e": -0.48, "atoms'_Hirshfeld_moments_muB": [0.0, 0.0], "moment_of_the_cell_muB": 0.0, "highest_filled_and_lowest_empty_level_on_the_mesh_from_the_vacuum_eV": [-5.78, -5.51], "binding_within_the_cluster_lifted_off_and_frozen_eV": 2.46, "binding_of_that_frozen_cluster_to_the_slab_eV": 2.08, "distance_to_its_periodic_image_ang": 10.7, "atoms_from_its_middle_ang": ["Au 0.01 0.44 1.17", "Au -0.01 -0.44 -1.17"], "nearest_slab_atoms_ang": ["Ge 0.10 -1.08 -3.43"]}}, "states_in_HSE06+D3(BJ)": {"flat": {"moment_of_the_cell_muB": 0.0, "highest_filled_and_lowest_empty_level_on_the_mesh_from_the_vacuum_eV": [-5.1, -4.25]}, "heaped": {"moment_of_the_cell_muB": 0.0, "highest_filled_and_lowest_empty_level_on_the_mesh_from_the_vacuum_eV": [-5.9, -5.3]}, "clean slab": {"band_edges_from_the_vacuum_on_a_2x2_mesh_through_Gamma_eV": [-5.05, -4.41]}, "D3's_part_of_heaped_less_flat_which_can_jump_with_coordination_eV": 0.47}, "lone_adatom": {"binding_against_the_free_atom_eV": {"r²SCAN+rVV10": 3.13, "PBEsol": 3.16, "rev-vdW-DF2": 2.93, "HSE06+D3(BJ)": 2.79}, "in_r²SCAN+rVV10": {"each_atom's_nearest_in_the_slab_ang": ["Ge 2.45, Ge 2.51"], "heights_over_the_clean_slab's_highest_atom_but_H_ang": [0.64], "largest_move_of_a_slab_atom_but_H_ang": 0.87, "bader_charge_e": -0.33, "atoms'_Hirshfeld_moments_muB": [0.0], "moment_of_the_cell_muB": 1.0, "highest_filled_and_lowest_empty_level_on_the_mesh_from_the_vacuum_eV": [-5.05, -4.57]}}, "free_atom's_unpaired_electrons": {"r²SCAN+rVV10": 1.0, "PBEsol": 1.0, "rev-vdW-DF2": 1.0, "HSE06+D3(BJ)": 1.0}, "bulk_metal_cohesive_energy_eV": {"r²SCAN+rVV10": 3.82, "PBEsol": 3.73, "rev-vdW-DF2": 3.37}, "clean_slab_in_r²SCAN+rVV10": {"band_edges_from_the_vacuum_on_a_2x2_mesh_through_Gamma_eV": [-4.95, -4.65]}, "notes_on_the_results": {"doubts": ["Under the lone adatom, a slab atom over 4.5 Å away moved by 0.5 Å, so its energy may include a change of the surface itself.", "Under the flat cluster, a slab atom over 4.5 Å away moved by 0.8 Å, so its energy may include a change of the surface itself."]}, "run_times": ["relaxations with a learned potential, and not DFT, 5 runs (73 to 74 atoms): 1 to 8 s each on one shared H100.", "search for a cluster's structures on the learned potential PET-MAD-S v1.6.0, 2 runs (73 to 74 atoms): 136 to 387 s each on 8 vCPUs (AMD EPYC, Intel Xeon).", "search for a cluster's structures on the learned potential PET-OMat-S v1.0.0, 2 runs (73 to 74 atoms): 113 to 198 s each on 8 vCPUs (Intel Xeon).", "r²SCAN+rVV10 points of a first look at a cluster, in the DFT code, 11 runs (73 to 74 atoms): 107 to 297 s each on 8 vCPUs (AMD EPYC, AMD EPYC 9755, Intel Xeon).", "r²SCAN+rVV10 points of a first look at a cluster (first steps chosen on PET-MAD-S v1.6.0, corrected to them), in the DFT code, 5 runs (73 to 74 atoms): 128 to 309 s each on 8 vCPUs (AMD EPYC, AMD EPYC 9755, Intel Xeon).", "r²SCAN+rVV10 points of a first look at a cluster (first steps chosen on PET-OMat-S v1.0.0, corrected to them), in the DFT code, 5 runs (73 to 74 atoms): 201 to 484 s each on 8 vCPUs (Intel Xeon).", "r²SCAN+rVV10 points that relax a cluster (first steps chosen on PET-OMat-S v1.0.0, corrected to them), in the DFT code, 2 runs (73 to 74 atoms): 177 to 219 s each on 8 vCPUs (AMD EPYC 9755).", "r²SCAN+rVV10 points that relax a cluster (first steps chosen on PET-MAD-S v1.6.0, corrected to them), in the DFT code, 4 runs (73 to 74 atoms): 187 to 589 s each on 8 vCPUs (AMD EPYC, Intel Xeon).", "r²SCAN+rVV10 points that relax a cluster, in the DFT code (74 atoms): 59 s on 8 vCPUs (Intel Xeon).", "r²SCAN+rVV10 points that relax a cluster, with the search for lower states (first steps chosen on PET-OMat-S v1.0.0, corrected to them), in the DFT code, 3 runs (73 to 74 atoms): 614 to 951 s each on 16 vCPUs (AMD EPYC 9755, Intel Xeon).", "r²SCAN+rVV10 points that relax a cluster, with the search for lower states, in the DFT code (74 atoms): 1,206 s on 16 vCPUs (Intel Xeon).", "PBEsol points that relax a cluster, with the search for lower states (first steps chosen on PET-OMat-S v1.0.0, corrected to them), in the DFT code, 3 runs (73 to 74 atoms): 202 to 597 s each on 16 vCPUs (AMD EPYC, Intel Xeon).", "rev-vdW-DF2 points that relax a cluster, with the search for lower states (first steps chosen on PET-OMat-S v1.0.0, corrected to them), in the DFT code, 3 runs (73 to 74 atoms): 193 to 491 s each on 16 vCPUs (AMD EPYC, Intel Xeon).", "HSE06+D3(BJ) single point of a cluster on its slab, with the search for lower states, in the DFT code, 3 runs (73 to 74 atoms): 1,098 to 1,726 s each on 32 vCPUs (AMD EPYC, Intel Xeon).", "r²SCAN+rVV10 single points of a cluster lifted off its slab, with the search for lower states, in the DFT code, 2 runs (2 atoms): 42 to 55 s each on 8 vCPUs (AMD EPYC).", "r²SCAN+rVV10 relaxation of a clean slab (72 atoms): 172 s on 16 vCPUs (AMD EPYC).", "test of whether clusters break a slab's bonds, on the learned potential PET-MAD-S v1.6.0 (76 atoms): 92 s on 4 vCPUs (Intel Xeon).", "test of whether clusters break a slab's bonds, on the learned potential PET-OMat-S v1.0.0 (76 atoms): 76 s on 4 vCPUs (Intel Xeon).", "drawing of a cluster's random starts, 14 runs (73 to 78 atoms): 2 to 6 s each on 4 vCPUs (AMD EPYC, Intel Xeon).", "PBEsol relaxation of a clean slab, 2 runs (72 atoms): 30 to 645 s each on 16 vCPUs (AMD EPYC, Intel Xeon).", "rev-vdW-DF2 relaxation of a clean slab, 2 runs (72 atoms): 38 to 236 s each on 16 vCPUs (AMD EPYC).", "r²SCAN+rVV10 single point of a clean slab, with the search for lower states, in the DFT code (72 atoms): 139 s on 16 vCPUs (AMD EPYC).", "r²SCAN+rVV10 states of a free atom in the DFT code (1 atoms): 33 s on 8 vCPUs (AMD EPYC).", "r²SCAN+rVV10 relaxation of a bulk metal in the DFT code (1 atoms): 11 s on 8 vCPUs (AMD EPYC).", "r²SCAN+rVV10 single point of a clean slab, for its band edges, in the DFT code (72 atoms): 9 s on one H200.", "PBEsol single point of a clean slab, with the search for lower states, in the DFT code (72 atoms): 320 s on 16 vCPUs (Intel Xeon).", "PBEsol states of a free atom in the DFT code (1 atoms): 11 s on 8 vCPUs (AMD EPYC).", "PBEsol relaxation of a bulk metal in the DFT code (1 atoms): 8 s on 8 vCPUs (AMD EPYC).", "rev-vdW-DF2 single point of a clean slab, with the search for lower states, in the DFT code (72 atoms): 114 s on 16 vCPUs (AMD EPYC).", "rev-vdW-DF2 states of a free atom in the DFT code (1 atoms): 26 s on 8 vCPUs (AMD EPYC).", "rev-vdW-DF2 relaxation of a bulk metal in the DFT code (1 atoms): 9 s on 8 vCPUs (AMD EPYC).", "HSE06+D3(BJ) single point of a clean slab, with the search for lower states, in the DFT code (72 atoms): 42 s on one H200.", "HSE06+D3(BJ) states of a free atom in the DFT code (1 atoms): 36 s on 8 vCPUs (AMD EPYC).", "HSE06+D3(BJ) single point of a clean slab, for its band edges, in the DFT code (72 atoms): 19 s on one H200."]}